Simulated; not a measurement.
{"property": "energy of slip along a plane", "host": "BN", "host_structure": "zinc-blende", "slip": "slip by 1/6[1 1 -2] on (1 1 1), in the glide set", "condition": "+3% of normal strain", "series": ["The slip by 1/6[1 1 -2] on (1 1 1), in the glide set in zinc-blende BN, by normal strain"], "definition": "It's the generalised stacking-fault energy: the excess over the perfect crystal, for each unit of area, as the crystal above a plane slips on that below. Its highest value is the unstable fault energy, and isn't a dislocation's Peierls barrier. On the straight path the atoms and the cell relax only along the normal. No atom relaxes along the vector, and the plane keeps its smallest cell, so a lower route may exist. The strain lies along the normal, with the plane's lattice held. Every functional's energy is at r²SCAN's constant normal stress, and counts the work done against that, which is most of the strain's effect, so their agreement on it says little.", "method": "r²SCAN, with plane waves and PAW, in a leaning periodic cell of 20 atoms with no vacuum, and one slip plane in its 21 Å. The learned potential PET-MAD mapped 77 shifts, up to 0.5 Å to either side of the straight path, in the unstrained neutral crystal. It found no route over 4% lower, and r²SCAN's top fell by under 2% when it was shaken and freed sideways. The plane waves faded out smoothly about a cutoff of 510 eV, with Gaussian smearing of 0.05 eV, and energies are taken to zero width. It was relaxed on 11×11×1 (generalised) k-points, and its energy is on 18×18×1 (generalised). The DFT code's search for lower electronic states ran on each final structure, and included magnetic ones. HSE06, PBEsol and LDA repeated the highest points and the end as single points on r²SCAN's structures, at 480, 480 and 480 eV. The structures were scaled by 0.999 for PBEsol and 0.992 for LDA, which brings the pure host to that functional's own volume. HSE06 took the coarser mesh, and its energies add r²SCAN's change from that to the finer one. There is no spin–orbit coupling, and no vibration or temperature. Neighbours are listed out to 1.91 Å, or to 1.22 times the nearest one's distance if that is more.", "known_errors": "The energy of slip hasn't been checked against measurements. Cells half as long again moved six curves' tops by 0.3% on average. A search on a wider grid, with about four times the points, found no lower unbroken path for any of 20 curves drawn at random. The effect of strain or of carriers hasn't been checked against measurements.", "geometry_r2SCAN": {"vector_in_the_printed_cells_ang": [1.276, 0.737, 0.0], "its_length_ang": 1.474, "gap_between_the_atomic_planes_ang": 0.534}, "straight_path": {"highest_energy_mJ_per_m2": {"r2SCAN": 3412, "HSE06": 3520, "PBEsol": 3411, "LDA": 3579}, "agreement": "The methods agree on the sign. They span 168, or 5% of their mean size.", "its_share_of_the_vector": 0.5, "steepest_slope_r2SCAN_GPa": 75.85, "curve_r2SCAN": {"share_of_the_vector": [0.1, 0.2, 0.3, 0.4, 0.5, 0.6, 0.7, 0.8, 0.9, 1.0], "energy_mJ_per_m2": [518, 1581, 2568, 3197, 3412, 3213, 2606, 1649, 615, 110], "restoring_stress_GPa": [62.06, 74.85, 56.13, 28.77, 0.56, -27.54, -54.42, -72.7, -60.43, 0.0], "expansion_along_the_normal_ang": [0.0, 0.01, 0.02, 0.04, 0.04, 0.04, 0.04, 0.04, 0.04, 0.03], "gap_on_the_mesh_eV": [4.44, 3.4, 2.83, 2.62, 2.52, 2.76, 3.08, 3.56, 4.43, 5.07], "shortest_distance_across_the_plane_ang": ["N–B 1.51", "N–B 1.47", "N–B 1.45", "N–B 1.44", "N–B 1.44", "N–B 1.44", "N–B 1.45", "N–B 1.48", "N–B 1.51", "N–B 1.57"]}, "at_the_highest_point_r2SCAN": {"on_the_coarser_mesh_mJ_per_m2": 3412, "nearest_inequivalent_atoms": [{"element": "N", "height_ang": -2.46, "neighbours_ang": "3 B at 1.570, 1 B at 1.601", "bader_charge_e": -2.25}, {"element": "B", "height_ang": -1.91, "neighbours_ang": "3 N at 1.570, 1 N at 1.583", "bader_charge_e": 2.26}, {"element": "N", "height_ang": -0.33, "neighbours_ang": "2 B at 1.437, 1 B at 1.583", "bader_charge_e": -2.28}, {"element": "B", "height_ang": 0.33, "neighbours_ang": "2 N at 1.437, 1 N at 1.579", "bader_charge_e": 2.28}, {"element": "N", "height_ang": 1.91, "neighbours_ang": "3 B at 1.570, 1 B at 1.579", "bader_charge_e": -2.27}, {"element": "B", "height_ang": 2.45, "neighbours_ang": "3 N at 1.570, 1 N at 1.602", "bader_charge_e": 2.25}], "cell_ang": [[2.552, 0.0, 0.0], [1.276, 2.21, 0.0], [-0.638, 1.105, 21.507]], "atoms_ang": ["B 1.276 0.737 0.301", "N 1.276 0.737 1.903", "B 2.552 1.474 2.444", "N 2.552 1.474 4.046", "B 1.276 2.210 4.586", "N 1.276 2.210 6.188", "B 1.276 0.737 6.729", "N 1.276 0.737 8.331", "B 2.552 1.474 8.873", "N 2.552 1.474 10.456", "B 1.914 2.579 11.117", "N 1.914 2.579 12.697", "B 1.914 1.105 13.237", "N 1.914 1.105 14.838", "B 0.638 1.842 15.379", "N 0.638 1.842 16.981", "B 1.914 2.579 17.522", "N 1.914 2.579 19.124", "B 1.914 1.105 19.665", "N 1.914 1.105 21.267"]}}, "energy_at_the_straight_path's_end_mJ_per_m2": {"r2SCAN": 110, "HSE06": 113, "PBEsol": 81.3, "LDA": 91.8}, "perfect_crystal_r2SCAN": {"space_group": "F-43m (216)", "unstrained_cell_to_which_the_indices_refer": {"a_ang": 3.61, "b_ang": 3.61, "c_ang": 3.61, "alpha": 90.0, "beta": 90.0, "gamma": 90.0}, "bulk_modulus_at_fixed_shape_and_sites_GPa": 391, "unstrained_gap_eV": 5.0, "stress_xx_yy_zz_GPa_tension_positive": [2.1, 2.1, 27.2], "atoms": [{"element": "B", "neighbours_ang": "3 N at 1.567, 1 N at 1.613", "bader_charge_e": 2.25}, {"element": "N", "neighbours_ang": "3 B at 1.567, 1 B at 1.613", "bader_charge_e": -2.25}]}, "run_times": ["r²SCAN relaxation of the perfect crystal, in the DFT code (2 atoms): 6 s on 8 vCPUs (AMD EPYC).", "a search of paths of slip on the learned potential PET-MAD (12 atoms): 20 s on 16 vCPUs (AMD EPYC).", "r²SCAN single points of the perfect crystal, in the DFT code (20 atoms): 80 s on 8 vCPUs (AMD EPYC 9755).", "r²SCAN relaxations and single points along a slip, in the DFT code, 2 runs (20 atoms): 87 to 477 s each on 16 vCPUs (AMD EPYC 9755, Intel Xeon).", "HSE06 single points on r²SCAN's structures, in the DFT code (20 atoms): 245 s on 16 vCPUs (AMD EPYC 9755).", "PBEsol search for the perfect crystal's volume, in the DFT code (2 atoms): 4 s on 8 vCPUs (AMD EPYC).", "PBEsol single points on r²SCAN's structures, in the DFT code (20 atoms): 44 s on 16 vCPUs (Intel Xeon).", "LDA search for the perfect crystal's volume, in the DFT code (2 atoms): 3 s on 8 vCPUs (AMD EPYC).", "LDA single points on r²SCAN's structures, in the DFT code (20 atoms): 44 s on 16 vCPUs (Intel Xeon)."]}